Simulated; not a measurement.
{"material": "P2₁3 RuGe(110) on Ia-3 In₂O₃(110)", "family": "junctions of semiconductors and insulators", "design": {"substrate": "In2O3", "film": "RuGe", "fit": 1}, "method": "One abrupt interface between two stoichiometric slabs in vacuum, at 0 K, with the film strained to the substrate. Indices are on the axes of each space group's standard setting. Each crystal was relaxed beforehand in r²SCAN+rVV10 in VASP. The learned potential PET-MAD ranked its faces and endings, and with D3 chose the arrangement, and but for magnetic metals and some other magnets set the film's thinning and inner displacements and each slab's far face, which DFT holds as they are. r²SCAN+rVV10 in our DFT code (PAW, 480 eV, dipole correction) relaxed up to 6 Å on each side of the interface, and the same atoms of each slab alone, for up to three pairs of endings. The values are those of the pair with the highest work of separation less the cost of its two cuts, which is the potential's less what the bare slabs gain in DFT. Band edges are those of the unstrained bulk crystals in HSE06, plus any spin–orbit shift from r²SCAN in VASP, lined up by the atoms' potentials in each slab's middle, and followed to the interface along any field there.", "check_against_measurements": {"summary": "The valence offsets were compared with published measurements on 103 pairs, whatever face was measured, and the conduction offsets on 40, many of them derived from measured gaps. They were 0.91 and 0.93 eV off (root mean square). Half of the valence offsets were within 0.38 eV, but 19 missed by over 1 eV, and the worst by 3.9 eV. Sorted afterwards, those with a face that is said to be made neutral by a partly filled plane, or with a warning of a field, did no better than predicting no change, and those with a gap of over 6 eV were about 1.2 eV off. The work and the dipole are unchecked. About a fifth of the library was added after this comparison: most of its magnets, ordered alloys and semimetals, every crystal of over 24 atoms, and those with Pr, Nd or a noble gas.", "properties": {"valence offset": {"bar": "missed, with a mean error in a change of 0.92 eV, against a bar of 0.35 and 1.76 for predicting no change", "least_change_taken_as_resolved": "0.95 eV"}, "conduction offset": {"bar": "missed, with a mean error in a change of 0.70 eV, against a bar of 0.35 and 1.42 for predicting no change", "least_change_taken_as_resolved": "0.95 eV"}}}, "warnings": ["Only those faces of In₂O₃ that have small cells were tried, so it may have one of lower energy.", "Nothing tests how far the two crystals would react in time, or whether this interface could be grown. Other faces, endings or oxygen contents can give very different values."], "caution": "Some of these results are doubtful; see the notes after them.", "substrate": {"formula": "In2O3", "space_group": "Ia-3", "lattice_lengths_A": [10.15, 10.15, 10.15], "face": "(110)", "cells_in_the_ending": 1, "outer_planes_before_relaxing": "InO₃, In₃O₂ at 0.4 Å, O at 0.6 Å, In₃O₃ at 2.0 Å", "on_the_relaxed_bare_face": "each element's outermost atom lies at a depth of 0.0 Å for O and 0.3 Å for In", "hse06_gap_eV": 2.6, "r2scan_rvv10_gap_without_spin_orbit_coupling_eV": 1.61, "spin_orbit_coupling_included": true, "bare_ionisation_energy_eV": 7.15, "bare_electron_affinity_eV": 4.54}, "film": {"formula": "RuGe", "space_group": "P2_13", "lattice_lengths_A": [4.843, 4.843, 4.843], "face": "(110)", "cells_in_the_ending": 1, "outer_planes_before_relaxing": "Ge, RuGe at 0.6 Å, Ru₂ at 1.4 Å, RuGe at 2.3 Å", "on_the_relaxed_bare_face": "each element's outermost atom lies at a depth of 0.0 Å for Ge and 0.7 Å for Ru", "note": "The lattice lengths are the unstrained crystal's, and the bare levels the strained film's.", "hse06_gap_eV": 0.55, "r2scan_rvv10_gap_without_spin_orbit_coupling_eV": 0.19, "spin_orbit_coupling_included": true, "bare_ionisation_energy_eV": 4.95, "bare_electron_affinity_eV": 4.4}, "fit": "2 cells of RuGe(110) on 1 of In₂O₃(110), with [1-1-1] along [1-1-1], in 72.9 Å² and 232 atoms; the film is strained by +4.8% and +4.8% in the plane and −3.2% along its normal", "values": {"valence_offset_eV": 2.79, "conduction_offset_eV": 0.74, "work_of_separation_J_per_m2": 2.15, "shortest_distance_across_A": 1.8, "interface_dipole_eV": 0.6, "alignment": "a broken gap (type III), with the lower conduction edge in In₂O₃ and the higher valence edge in RuGe"}, "standard_errors": {"work_of_separation_J_per_m2": 0.01, "valence_offset_eV": 0.2, "conduction_offset_eV": 0.2, "interface_dipole_eV": 0.2}, "definitions": {"valence_offset_eV": "The film's valence edge less the substrate's.", "conduction_offset_eV": "The film's conduction edge less the substrate's.", "work_of_separation_J_per_m2": "The energy to part the interface into two relaxed slabs, with the film still strained.", "shortest_distance_across_A": "The shortest distance between an atom of the substrate and one of the film.", "interface_dipole_eV": "How far joining raises the film's levels against the substrate's, from where a common vacuum level puts them.", "standard_errors": "Rough allowances for tied endings, a field in a slab, charge in r²SCAN's bands or a semimetal's gap on the k-mesh. They aren't statistical, and leave out the method's own error."}, "search": ["the learned potential PET-MAD, with D3's dispersion, relaxed 64 placings of 2 pairs of endings, and has a work of separation of 2.21 J/m² for this one", "In₂O₃ ends, before relaxing and in one cell of its face, in InO₃, In₃O₂ at 0.4 Å, O at 0.6 Å, In₃O₃ at 2.0 Å", "RuGe ends, before relaxing and in one cell of its face, in Ge, RuGe at 0.6 Å, Ru₂ at 1.4 Å, RuGe at 2.3 Å", "RuGe is chiral, and the search may have laid it in either hand"], "other_endings": ["in the same DFT with In₂O₃ ending in In₃O₃, InO₃ at 0.4 Å, InO₃ at 1.8 Å, In₃O₂ at 2.1 Å, which ranks 0.03 J/m² behind: valence offset +2.77 eV, conduction offset +0.72 eV, dipole +0.61 eV and work of separation 2.12 J/m², with a bare ionisation energy of 7.11 eV for In₂O₃ and Ge–O nearest across (its joined cell's furthest atom, of Ru, moved 0.55 Å; less sure, for a field in a slab, charge in r²SCAN's own bands and states deep in a bare slab's gap)", "another pair of endings ties with the first, in this ranking or in the potential's alone, so its values could have come first"], "bonding": "shortest distance across 1.80 Å (Ge–O, the film's atom first); contacts within 1.17 times their covalent radii and 0.7 Å of both atoms' shortest: Ge–O 6.9 per nm² at 1.80–2.02 Å, Ru–O 1.4 per nm² at 2.21 Å, Ru–In 8.2 per nm² at 2.57–3.00 Å", "structure": {"cell_A": [[8.79, 0.0, 0.0], [-2.93, 8.288, 0.0], [0.0, 0.0, 57.6]], "symbols": "In O O O In In O O O In O O In O In In O In O O In O O O In In O O O In O O In O In In O In O O In O O O In In O O O In O O In O In In O In O O In O O O In In O O O In O O In O In In O In O O In O O O In In O O O In O O In O In In O In O O In O O O In In O O O In O O In O In In O In O O Ge Ru Ge Ru Ru Ru Ge Ge Ge Ru Ge Ru Ru Ru Ge Ge Ge Ru Ge Ru Ru Ru Ge Ge Ge Ru Ge Ru Ru Ru Ge Ge Ge Ru Ge Ru Ru Ru Ge Ge Ge Ru Ge Ru Ru Ru Ge Ge Ge Ru Ge Ru Ru Ru Ge Ge Ge Ru Ge Ru Ru Ru Ge Ge Ge Ru Ge Ru Ru Ru Ge Ge Ge Ru Ge Ru Ru Ru Ge Ge Ge Ru Ge Ru Ru Ru Ge Ge Ge Ru Ge Ru Ru Ru Ge Ge Ge Ru Ge Ru Ru Ru Ge Ge Ge Ru Ge Ru Ru Ru Ge Ge", "substrate_atoms": 120, "positions_from_the_learned_potential_A": [[4.8, 3.09, 7.12], [0.32, 7.02, 6.9], [0.9, 1.31, 6.91], [5.42, 1.06, 7.01], [7.55, 1.3, 7.21], [1.69, 5.52, 7.17], [5.0, 7.52, 7.2], [6.85, 3.38, 7.15], [3.66, 4.84, 7.08], [-1.68, 7.5, 7.34], [0.86, 4.15, 8.49], [3.6, 2.32, 8.64], [4.21, 0.16, 8.52], [6.55, 5.87, 8.77], [1.47, 2.08, 8.82], [4.42, 6.23, 8.76], [2.29, 6.6, 8.92], [-1.25, 4.02, 9.07], [-0.66, 1.9, 9.2], [2.13, 0.01, 9.17], [1.68, 5.04, 10.41], [5.02, 7.53, 10.47], [5.0, 0.76, 10.46], [3.89, 4.95, 10.48], [4.2, 2.84, 10.67], [-1.66, 6.98, 10.63], [6.28, 3.26, 10.73], [1.97, 2.92, 10.8], [-0.42, 5.16, 10.78], [7.11, 1.17, 10.89], [-0.69, 8.17, 12.1], [1.97, 6.18, 12.16], [4.2, 6.35, 12.18], [-0.43, 2.22, 12.36], [-1.47, 4.14, 12.42], [4.4, 0.0, 12.42], [6.29, 6.06, 12.48], [1.66, 1.93, 12.66], [3.89, 2.11, 12.68], [6.55, 0.11, 12.74], [-1.27, 7.11, 13.97], [6.29, 3.13, 14.05], [3.89, 5.39, 14.05], [-0.43, 5.05, 14.11], [1.66, 5.46, 14.21], [7.52, 1.31, 14.21], [1.97, 3.35, 14.31], [0.85, 7.53, 14.37], [0.85, 0.76, 14.38], [4.2, 3.25, 14.45], [3.78, 8.29, 15.68], [-2.24, 6.44, 15.75], [7.13, 4.28, 15.77], [3.62, 1.74, 15.94], [4.4, 6.22, 16.01], [1.47, 2.07, 16.01], [-0.69, 2.41, 16.07], [1.66, 8.15, 16.25], [2.24, 5.99, 16.27], [5.01, 4.15, 16.33], [7.52, 0.9, 17.56], [2.08, 3.39, 17.64], [-0.85, 4.9, 17.64], [0.96, 0.79, 17.7], [-1.66, 6.97, 17.8], [4.2, 2.83, 17.8], [0.43, 7.38, 17.9], [4.9, 7.04, 17.96], [5.43, 1.02, 17.97], [1.27, 5.32, 18.04], [5.17, 4.03, 19.27], [7.83, 2.04, 19.34], [1.27, 2.21, 19.36], [2.5, 6.37, 19.53], [4.4, 0.0, 19.6], [-1.47, 4.14, 19.6], [3.36, 1.92, 19.66], [4.59, 6.08, 19.84], [-1.97, 6.25, 19.86], [0.69, 4.26, 19.92], [4.59, 2.97, 21.15], [0.43, 7.27, 21.23], [0.96, 1.24, 21.23], [5.43, 0.9, 21.29], [7.52, 1.31, 21.39], [1.66, 5.46, 21.39], [4.9, 7.49, 21.49], [6.71, 3.39, 21.55], [3.78, 4.9, 21.55], [-1.66, 7.39, 21.63], [0.82, 4.15, 22.88], [3.6, 2.28, 22.91], [4.2, 0.14, 22.92], [6.55, 5.85, 23.14], [1.43, 2.06, 23.17], [4.4, 6.22, 23.14], [2.24, 6.56, 23.26], [-1.28, 3.97, 23.46], [8.07, 1.83, 23.49], [2.07, 0.01, 23.5], [1.64, 5.07, 24.69], [5.03, 7.51, 24.84], [4.98, 0.73, 24.85], [3.92, 4.94, 24.8], [4.28, 2.86, 24.84], [-1.65, 6.94, 24.92], [6.36, 3.24, 25.24], [1.99, 2.97, 25.09], [-0.45, 5.13, 25.23], [7.09, 1.15, 25.29], [-0.75, 8.19, 26.38], [1.99, 6.13, 26.52], [4.18, 6.39, 26.42], [-0.36, 1.85, 26.78], [-1.28, 4.11, 27.01], [1.38, 8.24, 26.85], [6.44, 6.16, 27.04], [1.68, 2.59, 27.08], [3.94, 2.2, 26.86], [6.4, 0.07, 27.15], [1.38, 2.33, 50.7], [-2.42, 7.73, 50.05], [4.37, 1.33, 50.03], [0.39, 7.32, 49.29], [3.34, 8.25, 49.28], [1.94, 1.53, 48.51], [2.29, 5.7, 48.75], [-1.59, 7.5, 47.83], [4.3, 0.22, 47.42], [0.53, 5.67, 46.85], [4.21, 7.44, 46.87], [0.55, 1.0, 46.01], [3.4, 2.08, 46.0], [1.95, 7.75, 45.19], [-0.52, 7.7, 45.16], [1.42, 5.34, 44.62], [1.33, 2.28, 44.1], [-2.43, 7.71, 43.53], [4.31, 1.24, 43.54], [0.58, 7.22, 42.7], [6.37, 0.03, 42.71], [1.95, 1.53, 41.88], [2.41, 5.63, 41.85], [-1.51, 7.41, 41.31], [4.26, 0.21, 40.78], [0.51, 5.63, 40.21], [4.31, 7.46, 40.22], [0.58, 1.0, 39.38], [3.44, 2.1, 39.39], [1.95, 7.75, 38.56], [-0.52, 7.7, 38.53], [1.42, 5.34, 37.99], [1.33, 2.28, 37.47], [-2.43, 7.71, 36.9], [4.31, 1.24, 36.91], [0.58, 7.22, 36.06], [6.37, 0.03, 36.08], [1.95, 1.53, 35.25], [2.41, 5.63, 35.21], [-1.51, 7.41, 34.68], [4.26, 0.21, 34.15], [0.51, 5.63, 33.58], [4.31, 7.46, 33.59], [0.52, 0.91, 32.75], [3.42, 2.08, 32.74], [2.02, 7.76, 31.93], [-0.54, 7.72, 31.86], [1.39, 5.41, 31.29], [1.31, 2.56, 31.13], [-2.45, 7.52, 30.17], [4.4, 1.15, 30.13], [0.53, 7.15, 29.5], [3.51, 8.21, 29.31], [1.93, 1.27, 29.3], [2.27, 5.64, 28.48], [-1.29, 7.37, 27.97], [4.31, 6.47, 50.7], [3.44, 3.59, 50.05], [-1.49, 5.47, 50.03], [6.25, 3.18, 49.29], [0.41, 4.1, 49.28], [4.87, 5.67, 48.51], [8.15, 1.56, 48.75], [4.27, 3.36, 47.83], [7.23, 4.36, 47.42], [6.39, 1.52, 46.85], [1.28, 3.3, 46.87], [3.48, 5.15, 46.01], [6.33, 6.23, 46.0], [-0.98, 3.6, 45.19], [5.34, 3.56, 45.16], [7.28, 1.2, 44.62], [4.26, 6.42, 44.1], [3.44, 3.56, 43.53], [-1.55, 5.39, 43.54], [6.44, 3.07, 42.7], [0.51, 4.17, 42.71], [4.88, 5.68, 41.88], [-0.52, 1.49, 41.85], [4.35, 3.27, 41.31], [7.19, 4.35, 40.78], [6.37, 1.49, 40.21], [1.38, 3.32, 40.22], [3.51, 5.15, 39.38], [6.37, 6.24, 39.39], [-0.98, 3.6, 38.56], [5.34, 3.56, 38.53], [7.28, 1.2, 37.99], [4.26, 6.42, 37.47], [3.44, 3.56, 36.9], [-1.55, 5.39, 36.91], [6.44, 3.07, 36.06], [0.51, 4.17, 36.08], [4.88, 5.68, 35.25], [-0.52, 1.49, 35.21], [4.35, 3.27, 34.68], [7.19, 4.35, 34.15], [6.37, 1.49, 33.58], [1.38, 3.32, 33.59], [3.48, 5.13, 32.75], [6.38, 6.21, 32.75], [-0.9, 3.57, 31.98], [5.33, 3.57, 31.89], [7.24, 1.17, 31.32], [4.21, 6.48, 30.92], [3.49, 3.49, 30.22], [-1.46, 5.27, 30.21], [6.51, 3.06, 29.51], [0.58, 4.03, 29.31], [4.82, 5.55, 28.79], [-0.5, 1.51, 28.67], [4.66, 3.26, 28.11]], "relaxed_positions_A": [[4.8, 3.09, 7.12], [0.32, 7.02, 6.9], [0.9, 1.31, 6.91], [5.42, 1.06, 7.01], [7.55, 1.3, 7.21], [1.69, 5.52, 7.17], [5.0, 7.52, 7.2], [6.85, 3.38, 7.15], [3.66, 4.84, 7.08], [-1.68, 7.5, 7.34], [0.86, 4.15, 8.49], [3.6, 2.32, 8.64], [4.21, 0.16, 8.52], [6.55, 5.87, 8.77], [1.47, 2.08, 8.82], [4.42, 6.23, 8.76], [2.29, 6.6, 8.92], [-1.25, 4.02, 9.07], [-0.66, 1.9, 9.2], [2.13, 0.01, 9.17], [1.68, 5.04, 10.41], [5.02, 7.53, 10.47], [5.0, 0.76, 10.46], [3.89, 4.95, 10.48], [4.2, 2.84, 10.67], [-1.66, 6.98, 10.63], [6.28, 3.26, 10.73], [1.97, 2.92, 10.8], [-0.42, 5.16, 10.78], [7.11, 1.17, 10.89], [-0.69, 8.17, 12.1], [1.97, 6.18, 12.16], [4.2, 6.35, 12.18], [-0.43, 2.22, 12.36], [-1.47, 4.14, 12.42], [4.4, 0.0, 12.42], [6.29, 6.06, 12.48], [1.66, 1.93, 12.66], [3.89, 2.11, 12.68], [6.55, 0.11, 12.74], [-1.27, 7.11, 13.97], [6.29, 3.13, 14.05], [3.89, 5.39, 14.05], [-0.43, 5.05, 14.11], [1.66, 5.46, 14.21], [7.52, 1.31, 14.21], [1.97, 3.35, 14.31], [0.85, 7.53, 14.37], [0.85, 0.76, 14.38], [4.2, 3.25, 14.45], [3.78, 8.29, 15.68], [-2.24, 6.44, 15.75], [7.13, 4.28, 15.77], [3.62, 1.74, 15.94], [4.4, 6.22, 16.01], [1.47, 2.07, 16.01], [-0.69, 2.41, 16.07], [1.66, 8.15, 16.25], [2.24, 5.99, 16.27], [5.01, 4.15, 16.33], [7.52, 0.9, 17.56], [2.08, 3.39, 17.64], [-0.85, 4.9, 17.64], [0.96, 0.79, 17.7], [-1.66, 6.97, 17.8], [4.2, 2.83, 17.8], [0.43, 7.38, 17.9], [4.9, 7.04, 17.96], [5.43, 1.02, 17.97], [1.27, 5.32, 18.04], [5.17, 4.03, 19.27], [7.83, 2.04, 19.34], [1.27, 2.21, 19.36], [2.5, 6.37, 19.53], [4.4, 0.0, 19.6], [-1.47, 4.14, 19.6], [3.36, 1.92, 19.66], [4.59, 6.08, 19.84], [-1.97, 6.25, 19.86], [0.69, 4.26, 19.92], [4.59, 2.97, 21.15], [0.43, 7.27, 21.23], [0.96, 1.24, 21.23], [5.43, 0.9, 21.29], [7.52, 1.31, 21.39], [1.66, 5.46, 21.39], [4.9, 7.49, 21.49], [6.71, 3.39, 21.55], [3.78, 4.9, 21.55], [-1.66, 7.39, 21.63], [0.82, 4.14, 22.86], [3.59, 2.28, 22.89], [4.2, 0.14, 22.94], [6.57, 5.86, 23.13], [1.43, 2.06, 23.19], [4.4, 6.23, 23.15], [2.24, 6.56, 23.24], [-1.28, 3.97, 23.48], [8.07, 1.82, 23.48], [2.07, 0.0, 23.49], [1.65, 5.07, 24.7], [5.03, 7.51, 24.82], [4.98, 0.74, 24.84], [3.9, 4.94, 24.79], [4.27, 2.85, 24.85], [-1.63, 6.94, 24.93], [6.35, 3.24, 25.21], [2.0, 2.97, 25.08], [-0.44, 5.12, 25.21], [7.08, 1.14, 25.29], [-0.74, 8.2, 26.38], [2.0, 6.14, 26.52], [4.2, 6.38, 26.43], [-0.38, 1.9, 26.77], [-1.3, 4.09, 27.03], [1.38, 8.26, 26.89], [6.47, 6.17, 26.99], [1.69, 2.61, 27.09], [3.96, 2.22, 26.87], [6.42, 0.08, 27.13], [1.39, 2.32, 50.72], [-2.41, 7.73, 50.06], [4.38, 1.33, 50.05], [0.4, 7.32, 49.3], [3.35, 8.24, 49.29], [1.95, 1.53, 48.53], [2.3, 5.7, 48.77], [-1.58, 7.5, 47.85], [4.31, 0.21, 47.44], [0.54, 5.66, 46.87], [4.22, 7.44, 46.89], [0.56, 1.0, 46.02], [3.41, 2.08, 46.02], [1.96, 7.74, 45.21], [-0.52, 7.7, 45.18], [1.43, 5.34, 44.64], [1.34, 2.28, 44.11], [-2.42, 7.7, 43.54], [4.32, 1.24, 43.56], [0.59, 7.21, 42.71], [6.38, 0.02, 42.72], [1.96, 1.53, 41.89], [2.41, 5.63, 41.86], [-1.5, 7.41, 41.32], [4.27, 0.2, 40.8], [0.51, 5.63, 40.23], [4.32, 7.46, 40.24], [0.59, 1.0, 39.4], [3.45, 2.09, 39.41], [1.96, 7.74, 38.58], [-0.52, 7.7, 38.55], [1.43, 5.34, 38.01], [1.34, 2.28, 37.48], [-2.42, 7.7, 36.91], [4.32, 1.24, 36.93], [0.59, 7.21, 36.08], [6.38, 0.02, 36.09], [1.96, 1.53, 35.26], [2.41, 5.63, 35.23], [-1.5, 7.41, 34.69], [4.27, 0.2, 34.17], [0.51, 5.63, 33.6], [4.32, 7.46, 33.61], [0.5, 0.95, 32.77], [3.45, 2.07, 32.78], [2.0, 7.75, 31.97], [-0.57, 7.76, 31.85], [1.36, 5.39, 31.3], [1.34, 2.52, 31.11], [-2.48, 7.47, 30.2], [4.38, 1.11, 30.11], [0.5, 7.13, 29.52], [3.51, 8.21, 29.33], [1.88, 1.24, 29.26], [2.25, 5.66, 28.46], [-1.29, 7.38, 27.98], [4.32, 6.47, 50.72], [3.45, 3.59, 50.06], [-1.48, 5.47, 50.05], [6.26, 3.17, 49.3], [0.42, 4.1, 49.29], [4.88, 5.67, 48.53], [8.16, 1.56, 48.77], [4.28, 3.36, 47.85], [7.24, 4.36, 47.44], [6.4, 1.52, 46.87], [1.29, 3.29, 46.89], [3.49, 5.14, 46.02], [6.34, 6.22, 46.02], [-0.97, 3.6, 45.21], [5.34, 3.56, 45.18], [7.29, 1.2, 44.64], [4.27, 6.42, 44.11], [3.44, 3.56, 43.54], [-1.54, 5.38, 43.56], [6.45, 3.07, 42.71], [0.52, 4.17, 42.72], [4.89, 5.67, 41.89], [-0.52, 1.48, 41.86], [4.36, 3.27, 41.32], [7.2, 4.35, 40.8], [6.37, 1.49, 40.23], [1.39, 3.31, 40.24], [3.52, 5.14, 39.4], [6.38, 6.24, 39.41], [-0.97, 3.6, 38.58], [5.34, 3.56, 38.55], [7.29, 1.2, 38.01], [4.27, 6.42, 37.48], [3.44, 3.56, 36.91], [-1.54, 5.38, 36.93], [6.45, 3.07, 36.08], [0.52, 4.17, 36.09], [4.89, 5.67, 35.26], [-0.52, 1.48, 35.23], [4.36, 3.27, 34.69], [7.2, 4.35, 34.17], [6.37, 1.49, 33.6], [1.39, 3.31, 33.61], [3.44, 5.13, 32.79], [6.39, 6.21, 32.77], [-0.89, 3.58, 32.01], [5.34, 3.58, 31.91], [7.22, 1.21, 31.31], [4.17, 6.45, 30.92], [3.5, 3.46, 30.27], [-1.45, 5.26, 30.19], [6.52, 3.06, 29.52], [0.62, 4.02, 29.32], [4.8, 5.57, 28.81], [-0.53, 1.51, 28.65], [4.65, 3.3, 28.14]], "largest_force_eV_per_A": 0.031}, "notes_on_the_results": {"warnings": ["The slab of In₂O₃ carries a field, by which its levels are put 0.27 eV lower at the interface than in its middle. The values are less sure for that.", "Alone, the slab of RuGe has states deep in its gap, as a face that isn't fully reconstructed does. Its bare levels, the dipole and the work may therefore be far from a real surface's, and so may the line-up where the crystals hardly bond.", "In r²SCAN's narrower gaps the two crystals' bands overlap, so charge that passes between them may make the offsets too small."]}, "run_times": ["structure search with the learned potential PET-MAD and D3 (232 atoms): 893 s on 16 vCPUs (AMD EPYC).", "r²SCAN+rVV10 potentials and edges of a bulk crystal in our DFT code, 2 runs (8 to 40 atoms): 8 to 42 s each on 16 vCPUs (AMD EPYC, Intel Xeon).", "HSE06 band edges of a bulk crystal in our DFT code (40 atoms): 15 s on 60 vCPUs (AMD EPYC).", "HSE06 band edges of a bulk crystal in our DFT code (8 atoms): 30 s on 16 vCPUs (Intel Xeon).", "r²SCAN+rVV10 relaxation of a slab in our DFT code, 5 runs (112 to 232 atoms): 104 to 1,214 s each on 16 vCPUs (Intel Xeon).", "r²SCAN+rVV10 single point of a slab in our DFT code, 2 runs (232 atoms): 314 to 480 s each on 60 vCPUs (Intel Xeon).", "r²SCAN+rVV10 single point of a slab in our DFT code, 3 runs (112 to 120 atoms): 144 to 364 s each on 16 vCPUs (Intel Xeon)."]}